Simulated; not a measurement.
{"series": "Adsorption of the hydrogen halides on Si₀.₅Ge₀.₅(100)-(2×1), with one H on each dimer atom", "what_changes": "the halogen", "about": "These values are gathered from the members' own records, and the series may have further members that aren't given here. A pair of members is compared in the methods that have both. The methods disagree on it if two put it in opposite orders, each by more than any stated margin, and it's otherwise too close to tell if one is within that margin. Signs are counted likewise. A percentage is null where the mean size is within the margin. Agreement between methods doesn't show that they're right.", "quantities": [{"quantity": "adsorption energy, in eV", "methods_and_checks": ["Plane-wave PAW DFT, with one adsorbate in a periodic slab's cell. A learned potential proposed the poses, r²SCAN+rVV10 relaxed the best, and the other functionals took its lowest structure, which they relaxed again on metals and left as it was elsewhere, so another form may be lower in them. Each value is for the lowest structure found in which the adsorbate stays whole, counted from the clean slab and the free adsorbate, and is negative for binding. A member that reacted in every start, or in effect in its lowest structure, is missing. Reactions weren't searched for and no barrier was calculated, so a member with no remark on a lower product may be only metastable too. Members can also differ in their cell, as each one's coverage shows, and unlike surfaces in their slab's thickness and in how fully they're ended."], "members": [{"member": "HF", "note": "0.8 per nm²; no bond to the surface; its class is unchecked against measurements", "r²SCAN+rVV10": -0.24, "rev-vdW-DF2": -0.2, "RPBE-D3": -0.16, "HSE06-D3": -0.19, "ωB97M-V": -0.21}, {"member": "HCl", "note": "0.8 per nm²; no bond to the surface; its class is unchecked against measurements", "r²SCAN+rVV10": -0.2, "rev-vdW-DF2": -0.19, "RPBE-D3": -0.19, "HSE06-D3": -0.25, "ωB97M-V": -0.22}, {"member": "HBr", "note": "0.8 per nm²; no bond to the surface; its class is unchecked against measurements", "r²SCAN+rVV10": -0.2, "rev-vdW-DF2": -0.19, "RPBE-D3": -0.21, "HSE06-D3": -0.29, "ωB97M-V": -0.22}, {"member": "HI", "note": "0.8 per nm²; no bond to the surface; its class is unchecked against measurements", "r²SCAN+rVV10": -0.19, "rev-vdW-DF2": -0.2, "RPBE-D3": -0.22, "HSE06-D3": -0.33, "ωB97M-V": -0.22}], "agreement": {"margin": 0.05, "all methods": {"on_each_member's_sign": {"agree": 4, "disagree": 0}, "on_each_pair's_order": {"agree": 0, "disagree": 0, "too_close_to_tell": 6}}, "rev-vdW-DF2 against r²SCAN+rVV10": {"on_each_member's_sign": {"agree": 4, "disagree": 0}, "on_each_pair's_order": {"agree": 0, "disagree": 0, "too_close_to_tell": 6}, "mean_difference": 0.0125, "mean_absolute_difference_as_percent_of_the_mean_size": 8.4, "mean_absolute_difference_in_changes_between_members_as_percent_of_their_mean_size": null}, "RPBE-D3 against r²SCAN+rVV10": {"on_each_member's_sign": {"agree": 4, "disagree": 0}, "on_each_pair's_order": {"agree": 0, "disagree": 0, "too_close_to_tell": 6}, "mean_difference": 0.0125, "mean_absolute_difference_as_percent_of_the_mean_size": 15.7, "mean_absolute_difference_in_changes_between_members_as_percent_of_their_mean_size": null}, "HSE06-D3 against r²SCAN+rVV10": {"on_each_member's_sign": {"agree": 4, "disagree": 0}, "on_each_pair's_order": {"agree": 0, "disagree": 0, "too_close_to_tell": 6}, "mean_difference": -0.0575, "mean_absolute_difference_as_percent_of_the_mean_size": 39.8, "mean_absolute_difference_in_changes_between_members_as_percent_of_their_mean_size": null}, "ωB97M-V against r²SCAN+rVV10": {"on_each_member's_sign": {"agree": 4, "disagree": 0}, "on_each_pair's_order": {"agree": 0, "disagree": 0, "too_close_to_tell": 6}, "mean_difference": -0.01, "mean_absolute_difference_as_percent_of_the_mean_size": 12.0, "mean_absolute_difference_in_changes_between_members_as_percent_of_their_mean_size": null}}}]}